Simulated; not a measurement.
{"series": "Local modes of O_i in α-Al₂O₃, by charge", "what_changes": "the charge", "about": "These values are gathered from the members' own records, and the series may have further members that aren't given here. A pair of members is compared in the methods that have both. The methods disagree on it if two put it in opposite orders, each by more than any stated margin, and it's otherwise too close to tell if one is within that margin. Signs are counted likewise. A percentage is null where the mean size is within the margin. Agreement between methods doesn't show that they're right.", "quantities": [{"quantity": "the harmonic wavenumber of the highest local vibrational mode of the defect's light atoms and their neighbours, in cm⁻¹", "methods_and_checks": ["Plane-wave PAW DFT in VASP, by finite displacements, in cells of 64 to 224 sites. Each method relaxes the defect itself, on one fixed lattice. A mode counts as local only outside the host's phonon bands, so a defect with none may still vibrate faster than one whose mode lies in a gap between them. Another method's value is for the mode that is highest in r²SCAN, though it may not be that method's own highest. It's r²SCAN's value times their ratio, which may be from a smaller cell or fewer k-points. A small v is a vacancy. For modes of heavier atoms, r²SCAN passed a check against 45 measured lines in semiconductors, with none in an oxide. It found no mode for one. Its harmonic values of the rest were 2.0% off on average and 9% at worst, and its changes between defects in one host were 8% off, with the right sign in 269 of the 270 that were over 3%. HSE06 was about 2% off, and PBEsol and RPBE 3 to 4% too low."], "members": [{"member": "-2", "note": "In r²SCAN it lies 12% above the host's phonon bands. The light atom with the largest share is O (24%), which is nearest to Al at 1.86 Å and Al at 1.87 Å.", "r²SCAN": 982.0, "HSE06": 977.0, "PBEsol": 953.0, "RPBE": 964.0}, {"member": "0", "note": "In r²SCAN it lies 16% above the host's phonon bands. The light atom with the largest share is O (48%), which is nearest to O at 1.46 Å and Al at 1.85 Å.", "r²SCAN": 1018.0, "HSE06": 1101.0, "PBEsol": 972.0, "RPBE": 968.0}, {"member": "+1", "note": "In r²SCAN it lies 26% above the host's phonon bands. The light atom with the largest share is O (48%), which is nearest to O at 1.36 Å and Al at 1.75 Å.", "r²SCAN": 1106.0, "HSE06": 1226.0, "PBEsol": 1081.0, "RPBE": 1065.0}], "agreement": {"margin": 10.0, "all methods": {"on_each_member's_sign": {"agree": 3, "disagree": 0}, "on_each_pair's_order": {"agree": 2, "disagree": 0, "too_close_to_tell": 1}}, "HSE06 against r²SCAN": {"on_each_member's_sign": {"agree": 3, "disagree": 0}, "on_each_pair's_order": {"agree": 3, "disagree": 0}, "mean_difference": 66.0, "mean_absolute_difference_as_percent_of_the_mean_size": 6.7, "mean_absolute_difference_in_changes_between_members_as_percent_of_their_mean_size": 100.8}, "PBEsol against r²SCAN": {"on_each_member's_sign": {"agree": 3, "disagree": 0}, "on_each_pair's_order": {"agree": 3, "disagree": 0}, "mean_difference": -33.3, "mean_absolute_difference_as_percent_of_the_mean_size": 3.2, "mean_absolute_difference_in_changes_between_members_as_percent_of_their_mean_size": 16.9}, "RPBE against r²SCAN": {"on_each_member's_sign": {"agree": 3, "disagree": 0}, "on_each_pair's_order": {"agree": 2, "disagree": 0, "too_close_to_tell": 1}, "mean_difference": -36.3, "mean_absolute_difference_as_percent_of_the_mean_size": 3.5, "mean_absolute_difference_in_changes_between_members_as_percent_of_their_mean_size": 25.8}}}]}